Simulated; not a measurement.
{"property": "energy of slip along a plane", "host": "TaSi2", "host_structure": "C40", "slip": "slip by 1/3[1 1 -2 0] on (0 0 0 1)", "series": ["The slip by 1/3[1 1 -2 0] on (0 0 0 1) in C40 crystals", "Slip in C40 TaSi2"], "definition": "It's the generalised stacking-fault energy: the excess over the perfect crystal, for each unit of area, as the crystal above a plane slips on that below. Its highest value is the unstable fault energy, and isn't a dislocation's Peierls barrier. On the straight path the atoms and the cell relax only along the normal. Its second half mirrors its first. On the free path they also relax sideways, at right angles to the vector. No atom relaxes along the vector, and the plane keeps its smallest cell, so a lower route may exist. This slip was chosen for its wide gap and short vector, and needn't be one that the crystal uses. Where the plane has unlike gaps between its layers of atoms, the curve is for one of them, which the structure shows.", "method": "r²SCAN, with plane waves and PAW, in a leaning periodic cell of 27 atoms with no vacuum, and one slip plane in its 20 Å. The learned potential PET-MAD mapped 187 shifts, up to 1.7 Å to either side of the straight path. Its lowest route gave the free path's starts. The plane waves faded out smoothly about a cutoff of 330 eV, with Gaussian smearing of 0.2 eV, and energies are taken to zero width. It was relaxed on 7×7×2 k-points, and its energy is on 12×12×3. The DFT code's search for lower electronic states ran on each final structure, and included magnetic ones. PBEsol, RPBE and LDA repeated the highest points as single points on r²SCAN's structures, at 300, 300 and 300 eV. The structures were scaled by 0.998 for PBEsol, 1.011 for RPBE and 0.992 for LDA, which brings the pure host to that functional's own volume. There is no spin–orbit coupling, and no vibration or temperature. Neighbours are listed out to 3.11 Å, or to 1.22 times the nearest one's distance if that is more.", "known_errors": "The energy of slip hasn't been checked against measurements. Cells half as long again moved six curves' tops by 0.3% on average. A search on a wider grid, with about four times the points, found no lower unbroken path for any of 20 curves drawn at random.", "geometry_r2SCAN": {"vector_in_the_printed_cells_ang": [-4.776, 0.0, 0.0], "its_length_ang": 4.776, "gap_between_the_atomic_planes_ang": 2.186}, "straight_path": {"highest_energy_mJ_per_m2": {"r2SCAN": 2248, "PBEsol": 2137, "RPBE": 1964, "LDA": 2183}, "agreement": "The methods agree on the sign. They span 284, or 13% of their mean size.", "its_share_of_the_vector": 0.25, "steepest_slope_r2SCAN_GPa": 27.13, "curve_r2SCAN": {"share_of_the_vector": [0.062, 0.125, 0.188, 0.25, 0.312, 0.375, 0.438, 0.5], "energy_mJ_per_m2": [332, 1076, 1837, 2248, 2019, 1408, 816, 567], "restoring_stress_GPa": [20.36, 27.06, 21.63, 3.48, -16.35, -21.98, -15.65, 0.0], "expansion_along_the_normal_ang": [0.04, 0.12, 0.22, 0.3, 0.28, 0.22, 0.16, 0.13], "shortest_distance_across_the_plane_ang": ["Si–Si 2.44", "Si–Si 2.41", "Si–Si 2.44", "Si–Si 2.48", "Si–Si 2.48", "Si–Si 2.47", "Si–Si 2.52", "Si–Ta 2.61"]}, "at_the_highest_point_r2SCAN": {"on_the_coarser_mesh_mJ_per_m2": 2250, "nearest_inequivalent_atoms": [{"element": "Si", "height_ang": -1.25, "neighbours_ang": "1 Si at 2.505, 1 Ta at 2.572, 1 Ta at 2.592, 1 Si at 2.623, 2 Ta at 2.725, 1 Ta at 2.826, 2 Si at 2.828", "bader_charge_e": -0.57}, {"element": "Si", "height_ang": -1.21, "neighbours_ang": "1 Si at 2.483, 1 Si at 2.554, 1 Ta at 2.608, 1 Si at 2.623, 2 Ta at 2.725, 1 Ta at 2.825, 2 Si at 2.828", "bader_charge_e": -0.37}, {"element": "Ta", "height_ang": -1.19, "neighbours_ang": "1 Si at 2.582, 1 Si at 2.617, 1 Si at 2.629, 4 Si at 2.725, 2 Si at 2.825", "bader_charge_e": 0.92}, {"element": "Si", "height_ang": 1.18, "neighbours_ang": "1 Si at 2.483, 1 Si at 2.607, 1 Si at 2.624, 1 Ta at 2.668, 2 Ta at 2.725, 1 Ta at 2.826, 2 Si at 2.829", "bader_charge_e": -0.39}, {"element": "Ta", "height_ang": 1.25, "neighbours_ang": "1 Si at 2.592, 2 Si at 2.601, 4 Si at 2.725, 2 Si at 2.825", "bader_charge_e": 0.94}, {"element": "Si", "height_ang": 1.28, "neighbours_ang": "1 Si at 2.520, 2 Ta at 2.583, 1 Si at 2.624, 2 Ta at 2.725, 1 Ta at 2.825, 2 Si at 2.829", "bader_charge_e": -0.56}], "cell_ang": [[4.776, 0.0, 0.0], [2.388, 4.136, 0.0], [-1.194, 0.0, 19.972]], "atoms_ang": ["Ta 2.388 0.000 0.971", "Si 4.776 1.311 0.980", "Si 2.388 2.825 0.979", "Ta 1.194 2.068 3.167", "Si 3.524 3.481 3.181", "Si 3.641 0.656 3.167", "Ta 3.582 2.068 5.383", "Si 6.029 3.481 5.358", "Si 1.136 0.656 5.316", "Ta 1.194 0.000 7.823", "Si 3.582 1.311 7.852", "Si 1.194 2.825 7.753", "Ta 4.776 2.068 10.015", "Si 2.330 3.481 10.006", "Si 2.447 0.656 10.004", "Ta 2.388 2.068 12.199", "Si 4.835 3.481 12.200", "Si -0.059 0.656 12.194", "Ta 1.194 0.000 14.388", "Si 3.582 1.311 14.386", "Si 1.194 2.825 14.386", "Ta 4.776 2.068 16.574", "Si 2.330 3.481 16.574", "Si 2.447 0.656 16.574", "Ta 2.388 2.068 18.757", "Si 4.835 3.481 18.763", "Si -0.059 0.656 18.762"]}}, "free_path": "It leapt 2.2 Å sideways between two points, past a ridge that wasn't calculated, so it gives no barrier.", "perfect_crystal_r2SCAN": {"space_group": "P6_222 (180)", "unstrained_cell_to_which_the_indices_refer": {"a_ang": 4.776, "b_ang": 4.776, "c_ang": 6.558, "alpha": 90.0, "beta": 90.0, "gamma": 120.0}, "bulk_modulus_at_fixed_shape_and_sites_GPa": 196, "atoms": [{"element": "Ta", "neighbours_ang": "4 Si at 2.603, 4 Si at 2.724, 2 Si at 2.825", "bader_charge_e": 0.94}, {"element": "Si", "neighbours_ang": "2 Si at 2.549, 2 Ta at 2.603, 1 Si at 2.622, 2 Ta at 2.724, 1 Ta at 2.825, 2 Si at 2.828", "bader_charge_e": -0.47}]}, "run_times": ["r²SCAN relaxation of the perfect crystal, in the DFT code (9 atoms): 55 s on 8 vCPUs (AMD EPYC).", "a search of paths of slip on the learned potential PET-MAD (18 atoms): 40 s on 16 vCPUs (AMD EPYC).", "r²SCAN single points of the perfect crystal, in the DFT code (27 atoms): 87 s on 8 vCPUs (AMD EPYC).", "r²SCAN relaxations and single points along a slip, in the DFT code, 24 runs (27 atoms): 152 to 363 s each on 16 vCPUs (AMD EPYC).", "PBEsol search for the perfect crystal's volume, in the DFT code (9 atoms): 19 s on 8 vCPUs (AMD EPYC).", "PBEsol single points on r²SCAN's structures, in the DFT code (27 atoms): 143 s on 16 vCPUs (AMD EPYC).", "RPBE search for the perfect crystal's volume, in the DFT code (9 atoms): 19 s on 8 vCPUs (AMD EPYC).", "RPBE single points on r²SCAN's structures, in the DFT code (27 atoms): 153 s on 16 vCPUs (AMD EPYC).", "LDA search for the perfect crystal's volume, in the DFT code (9 atoms): 14 s on 8 vCPUs (AMD EPYC).", "LDA single points on r²SCAN's structures, in the DFT code (27 atoms): 193 s on 16 vCPUs (AMD EPYC)."]}